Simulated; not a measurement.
{"material": "Pnma NaMgF₃(001) on P-4m2 CdZnTe₂(100) [zincblende (110)]", "family": "junctions of semiconductors and insulators", "design": {"substrate": "CdZnTe2", "film": "NaMgF3", "fit": 1}, "method": "One abrupt interface between two stoichiometric slabs in vacuum, at 0 K, with the film strained to the substrate. Indices are on the axes of each space group's standard setting. Each crystal was relaxed beforehand in r²SCAN+rVV10 in VASP. The learned potential PET-MAD ranked its faces and endings, and with D3 chose the arrangement, and but for magnetic metals and some other magnets set the film's thinning and inner displacements and each slab's far face, which DFT holds as they are. r²SCAN+rVV10 in our DFT code (PAW, 480 eV, dipole correction) relaxed up to 6 Å on each side of the interface, and the same atoms of each slab alone, for up to three pairs of endings. The values are those of the pair with the highest work of separation less the cost of its two cuts, which is the potential's less what the bare slabs gain in DFT. Band edges are those of the unstrained bulk crystals in HSE06, plus any spin–orbit shift from r²SCAN in VASP, lined up by the atoms' potentials in each slab's middle, and followed to the interface along any field there.", "check_against_measurements": {"summary": "The valence offsets were compared with published measurements on 103 pairs, whatever face was measured, and the conduction offsets on 40, many of them derived from measured gaps. They were 0.91 and 0.93 eV off (root mean square). Half of the valence offsets were within 0.38 eV, but 19 missed by over 1 eV, and the worst by 3.9 eV. Sorted afterwards, those with a face that is said to be made neutral by a partly filled plane, or with a warning of a field, did no better than predicting no change, and those with a gap of over 6 eV were about 1.2 eV off. The work and the dipole are unchecked. About a fifth of the library was added after this comparison: most of its magnets, ordered alloys and semimetals, every crystal of over 24 atoms, and those with Pr, Nd or a noble gas.", "properties": {"valence offset": {"bar": "missed, with a mean error in a change of 0.92 eV, against a bar of 0.35 and 1.76 for predicting no change", "least_change_taken_as_resolved": "0.95 eV"}, "conduction offset": {"bar": "missed, with a mean error in a change of 0.70 eV, against a bar of 0.35 and 1.42 for predicting no change", "least_change_taken_as_resolved": "0.95 eV"}}}, "warnings": ["Under this face, CdZnTe₂'s ordered cell has planes with unlike shares of Cd and Zn, where a random alloy's are alike. So its bare levels and the values belong to this ordering and ending, and needn't be the alloy's.", "CdZnTe₂ is a small ordered cell, which stands for a crystal whose mixed atoms are usually disordered. Its gap and band edges may differ from a random one's by a few tenths of an eV.", "Nothing tests how far the two crystals would react in time, or whether this interface could be grown. Other faces, endings or oxygen contents can give very different values."], "caution": "Some of these results are doubtful; see the notes after them.", "substrate": {"formula": "CdZnTe2", "space_group": "P-4m2", "lattice_lengths_A": [4.431, 4.431, 6.381], "face": "(100)", "cells_in_the_ending": 1, "outer_planes_before_relaxing": "ZnTe, CdTe at 2.2 Å", "on_the_relaxed_bare_face": "each element's outermost atom lies at a depth of 0.0 Å for Te, 0.8 Å for Zn and 2.3 Å for Cd", "hse06_gap_eV": 1.53, "r2scan_rvv10_gap_without_spin_orbit_coupling_eV": 1.36, "spin_orbit_coupling_included": true, "bare_ionisation_energy_eV": 5.42, "bare_electron_affinity_eV": 3.89}, "film": {"formula": "NaMgF3", "space_group": "Pnma", "lattice_lengths_A": [5.442, 7.553, 5.269], "face": "(001)", "cells_in_the_ending": 1, "outer_planes_before_relaxing": "F₂, F at 0.5 Å, Na₂Mg₂ at 1.0 Å, F at 1.6 Å", "on_the_relaxed_bare_face": "each element's outermost atom lies at a depth of 0.0 Å for F, 0.6 Å for Na and 1.0 Å for Mg", "note": "The lattice lengths are the unstrained crystal's, and the bare levels the strained film's.", "hse06_gap_eV": 9.61, "r2scan_rvv10_gap_without_spin_orbit_coupling_eV": 8.16, "spin_orbit_coupling_included": false, "bare_ionisation_energy_eV": 10.18, "bare_electron_affinity_eV": 0.58}, "fit": "2 cells of NaMgF₃(001) on 3 of CdZnTe₂(100), with [010] along [011], in 84.8 Å² and 200 atoms; the film is strained by +3.1% and +0.1% in the plane and −1.1% along its normal", "values": {"valence_offset_eV": -5.19, "conduction_offset_eV": 2.89, "work_of_separation_J_per_m2": 0.34, "shortest_distance_across_A": 1.98, "interface_dipole_eV": -0.43, "alignment": "straddling (type I), with the lower conduction edge in CdZnTe₂ and the higher valence edge in CdZnTe₂"}, "standard_errors": {}, "definitions": {"valence_offset_eV": "The film's valence edge less the substrate's.", "conduction_offset_eV": "The film's conduction edge less the substrate's.", "work_of_separation_J_per_m2": "The energy to part the interface into two relaxed slabs, with the film still strained.", "shortest_distance_across_A": "The shortest distance between an atom of the substrate and one of the film.", "interface_dipole_eV": "How far joining raises the film's levels against the substrate's, from where a common vacuum level puts them."}, "search": ["the learned potential PET-MAD, with D3's dispersion, relaxed 32 placings of 2 pairs of endings, and has a work of separation of 0.39 J/m² for this one", "CdZnTe₂ ends, before relaxing and in one cell of its face, in ZnTe, CdTe at 2.2 Å", "NaMgF₃ ends, before relaxing and in one cell of its face, in F₂, F at 0.5 Å, Na₂Mg₂ at 1.0 Å, F at 1.6 Å", "CdZnTe₂'s indices are on its ordered cell's axes, and its (100) is the (110) face of its parent zincblende"], "other_endings": ["in the same DFT with CdZnTe₂ ending in CdTe, ZnTe at 2.2 Å, which ranks 0.06 J/m² behind: valence offset −5.24 eV, conduction offset +2.84 eV, dipole −0.38 eV and work of separation 0.28 J/m², with a bare ionisation energy of 5.32 eV for CdZnTe₂ and F–Cd nearest across (its joined cell's furthest atom, of Cd, moved 0.72 Å)"], "bonding": "shortest distance across 1.98 Å (F–Zn, the film's atom first); contacts within 1.17 times their covalent radii and 0.7 Å of both atoms' shortest: F–Zn 2.4 per nm² at 1.98–2.03 Å, Mg–Te 1.2 per nm² at 3.15 Å, Na–Te 3.5 per nm² at 3.16–3.50 Å", "structure": {"cell_A": [[4.431, 6.381, 0.0], [-8.861, 6.381, 0.0], [0.0, 0.0, 53.76]], "symbols": "Cd Te Zn Te Cd Te Zn Te Cd Te Zn Te Cd Te Zn Te Cd Te Zn Te Cd Te Zn Te Cd Te Zn Te Cd Te Zn Te Cd Te Zn Te Cd Te Zn Te Cd Te Zn Te Cd Te Zn Te Cd Te Zn Te Cd Te Zn Te Cd Te Zn Te F F F Na Mg Mg Na F F F F F F Na Mg Mg Na F F F F F F Na Mg Mg Na F F F F F F Na Mg Mg Na F F F F F F Na Mg Mg Na F F F F F F Na Mg Mg Na F F F F F F Na Mg Mg Na F F F F F F Na Mg Mg Na F F F F F F Na Mg Mg Na F F F F F F Na Mg Mg Na F F F F F F Na Mg Mg Na F F F F F F Na Mg Mg Na F F F F F F Na Mg Mg Na F F F F F F Na Mg Mg Na F F F", "substrate_atoms": 60, "positions_from_the_learned_potential_A": [[-4.43, 5.92, 7.73], [-2.22, 10.85, 7.01], [-2.22, 9.61, 9.32], [-4.43, 8.13, 9.38], [-4.43, 6.38, 11.58], [-2.22, 11.03, 11.58], [-2.22, 9.57, 13.79], [-4.43, 8.11, 13.79], [-4.43, 6.38, 16.01], [-2.22, 11.03, 16.01], [-2.22, 9.57, 18.23], [-4.43, 8.11, 18.23], [-4.43, 6.38, 20.44], [-2.22, 11.03, 20.44], [-2.21, 9.53, 22.63], [-4.46, 8.1, 22.66], [-4.51, 6.39, 24.91], [-2.24, 11.0, 24.81], [-2.27, 9.41, 26.9], [-4.41, 7.9, 27.25], [-4.43, 12.3, 7.73], [2.21, 4.46, 7.01], [2.21, 3.23, 9.32], [-0.0, 1.75, 9.38], [0.0, 0.0, 11.58], [2.22, 4.65, 11.58], [2.22, 3.19, 13.79], [0.0, 1.73, 13.79], [0.0, 0.0, 16.01], [2.22, 4.65, 16.01], [2.22, 3.19, 18.23], [0.0, 1.73, 18.23], [0.0, 0.0, 20.44], [2.22, 4.65, 20.44], [2.19, 3.2, 22.67], [-0.01, 1.72, 22.63], [-4.46, 12.71, 24.84], [2.19, 4.61, 24.91], [-6.66, 9.25, 26.91], [-0.12, 1.62, 27.04], [-0.0, 5.92, 7.73], [-2.22, 4.46, 7.01], [-2.22, 3.23, 9.32], [-0.0, 8.13, 9.38], [0.0, 6.38, 11.58], [-2.22, 4.65, 11.58], [-2.22, 3.19, 13.79], [-0.0, 8.11, 13.79], [0.0, 6.38, 16.01], [-2.22, 4.65, 16.01], [-2.22, 3.19, 18.23], [-0.0, 8.11, 18.23], [0.0, 6.38, 20.44], [-2.22, 4.65, 20.44], [-2.21, 3.17, 22.61], [0.02, 8.07, 22.71], [0.07, 6.45, 25.06], [-2.21, 4.8, 24.7], [-2.23, 2.89, 26.39], [0.06, 8.18, 27.32], [-4.91, 7.78, 46.74], [-2.58, 11.12, 46.75], [-2.2, 8.36, 46.29], [-6.82, 6.87, 45.98], [-1.35, 10.08, 45.78], [-3.51, 6.97, 45.77], [-4.53, 10.03, 46.17], [0.08, 1.94, 45.75], [-6.4, 9.32, 44.87], [-4.47, 12.09, 44.88], [-4.09, 7.73, 44.12], [-2.23, 10.42, 44.12], [-6.62, 6.77, 43.7], [2.33, 5.13, 43.24], [-3.45, 11.67, 43.23], [-5.67, 8.47, 43.23], [-4.79, 5.44, 43.13], [-4.71, 10.18, 42.78], [1.65, 2.74, 42.17], [-0.13, 0.16, 42.17], [-5.02, 7.53, 41.61], [-6.79, 4.97, 41.61], [-2.5, 8.58, 41.06], [-7.04, 7.06, 40.67], [-1.26, 10.08, 40.58], [-3.47, 6.89, 40.58], [-4.34, 9.91, 40.5], [-0.02, 2.01, 40.1], [-6.36, 9.45, 39.55], [-4.59, 12.01, 39.55], [-4.15, 7.85, 39.01], [-2.38, 10.42, 39.01], [-6.67, 6.8, 38.45], [2.31, 5.13, 38.06], [-3.47, 11.68, 37.97], [-5.69, 8.49, 37.97], [-4.82, 5.47, 37.89], [-4.71, 10.18, 37.49], [1.63, 2.75, 36.94], [-0.14, 0.18, 36.94], [-5.02, 7.53, 36.4], [-6.79, 4.97, 36.4], [-2.5, 8.58, 35.85], [-7.04, 7.06, 35.45], [-1.26, 10.08, 35.37], [-3.47, 6.89, 35.37], [-4.34, 9.91, 35.28], [-0.02, 2.01, 34.89], [-6.33, 9.44, 34.34], [-4.56, 11.98, 34.41], [-4.13, 7.81, 33.73], [-2.34, 10.46, 33.76], [-6.68, 6.86, 33.18], [2.31, 5.11, 32.87], [-3.5, 11.72, 32.78], [-5.64, 8.49, 32.7], [-4.88, 5.4, 32.69], [-4.61, 10.15, 32.24], [1.75, 3.03, 31.83], [4.02, 6.54, 32.0], [-5.06, 7.67, 30.92], [-6.81, 5.05, 31.21], [-2.45, 8.52, 30.41], [-6.98, 6.7, 29.64], [-1.42, 10.18, 30.15], [-3.48, 6.8, 30.06], [-4.54, 9.98, 29.9], [0.0, 2.07, 30.13], [2.18, 3.45, 28.84], [-4.52, 12.09, 29.4], [-0.48, 4.59, 46.74], [1.85, 7.93, 46.75], [2.23, 5.17, 46.29], [-2.39, 3.68, 45.98], [3.08, 6.88, 45.78], [0.92, 3.78, 45.77], [-0.1, 6.83, 46.17], [-4.35, 5.13, 45.75], [-1.96, 6.13, 44.87], [-0.04, 8.9, 44.88], [0.34, 4.54, 44.12], [2.2, 7.23, 44.12], [-2.19, 3.58, 43.7], [-2.1, 8.32, 43.24], [0.98, 8.48, 43.23], [-1.24, 5.28, 43.23], [-0.36, 2.25, 43.13], [-0.28, 6.99, 42.78], [-2.78, 5.93, 42.17], [-4.56, 3.35, 42.17], [-0.59, 4.34, 41.61], [-2.36, 1.78, 41.61], [1.93, 5.39, 41.06], [-2.61, 3.87, 40.67], [3.17, 6.89, 40.58], [0.96, 3.7, 40.58], [0.09, 6.72, 40.5], [-4.45, 5.2, 40.1], [-1.93, 6.26, 39.55], [-0.16, 8.82, 39.55], [0.28, 4.66, 39.01], [2.05, 7.23, 39.01], [-2.24, 3.61, 38.45], [-2.12, 8.32, 38.06], [0.96, 8.49, 37.97], [-1.26, 5.3, 37.97], [-0.39, 2.28, 37.89], [-0.28, 6.99, 37.49], [-2.8, 5.94, 36.94], [-4.57, 3.37, 36.94], [-0.59, 4.34, 36.4], [-2.36, 1.78, 36.4], [1.93, 5.39, 35.85], [-2.61, 3.87, 35.45], [3.17, 6.89, 35.37], [0.96, 3.7, 35.37], [0.09, 6.72, 35.28], [-4.45, 5.2, 34.89], [-1.93, 6.2, 34.37], [-0.15, 8.86, 34.29], [0.25, 4.61, 33.76], [2.02, 7.23, 33.78], [-2.24, 3.58, 33.11], [-2.16, 8.37, 32.77], [0.94, 8.46, 32.7], [-1.3, 5.31, 32.77], [-0.27, 2.32, 32.7], [-0.34, 6.99, 32.31], [-2.88, 5.99, 31.77], [-0.24, 9.64, 31.6], [-0.6, 4.49, 31.09], [1.86, 8.16, 30.92], [1.76, 5.54, 30.47], [-2.56, 3.98, 30.15], [3.22, 6.89, 30.3], [0.98, 3.74, 30.28], [-0.18, 6.74, 30.12], [-4.52, 5.14, 29.72], [-2.01, 5.97, 29.17], [-2.37, 10.51, 28.53]], "relaxed_positions_A": [[-4.43, 5.92, 7.73], [-2.22, 10.85, 7.01], [-2.22, 9.61, 9.32], [-4.43, 8.13, 9.38], [-4.43, 6.38, 11.58], [-2.22, 11.03, 11.58], [-2.22, 9.57, 13.79], [-4.43, 8.11, 13.79], [-4.43, 6.38, 16.01], [-2.22, 11.03, 16.01], [-2.22, 9.57, 18.23], [-4.43, 8.11, 18.23], [-4.43, 6.38, 20.44], [-2.22, 11.03, 20.44], [-2.22, 9.54, 22.63], [-4.46, 8.11, 22.67], [-4.51, 6.4, 24.91], [-2.26, 11.02, 24.81], [-2.29, 9.43, 26.88], [-4.42, 7.9, 27.26], [-4.43, 12.3, 7.73], [2.21, 4.46, 7.01], [2.21, 3.23, 9.32], [-0.0, 1.75, 9.38], [0.0, 0.0, 11.58], [2.22, 4.65, 11.58], [2.22, 3.19, 13.79], [0.0, 1.73, 13.79], [0.0, 0.0, 16.01], [2.22, 4.65, 16.01], [2.22, 3.19, 18.23], [0.0, 1.73, 18.23], [0.0, 0.0, 20.44], [2.22, 4.65, 20.44], [2.19, 3.21, 22.67], [-0.01, 1.71, 22.65], [-4.48, 12.75, 24.87], [2.19, 4.63, 24.92], [-6.67, 9.26, 26.9], [-0.14, 1.65, 27.09], [-0.0, 5.92, 7.73], [-2.22, 4.46, 7.01], [-2.22, 3.23, 9.32], [-0.0, 8.13, 9.38], [0.0, 6.38, 11.58], [-2.22, 4.65, 11.58], [-2.22, 3.19, 13.79], [0.0, 8.11, 13.79], [0.0, 6.38, 16.01], [-2.22, 4.65, 16.01], [-2.22, 3.19, 18.23], [0.0, 8.11, 18.23], [0.0, 6.38, 20.44], [-2.22, 4.65, 20.44], [-2.21, 3.17, 22.6], [0.01, 8.08, 22.72], [0.07, 6.48, 25.09], [-2.2, 4.83, 24.68], [-2.24, 2.94, 26.39], [0.05, 8.21, 27.34], [-4.91, 7.77, 46.73], [-2.58, 11.11, 46.74], [-2.19, 8.35, 46.28], [-6.82, 6.86, 45.98], [-1.34, 10.06, 45.77], [-3.5, 6.95, 45.76], [-4.53, 10.01, 46.16], [0.09, 1.92, 45.75], [-6.39, 9.3, 44.87], [-4.47, 12.07, 44.87], [-4.08, 7.72, 44.11], [-2.22, 10.4, 44.11], [-6.61, 6.76, 43.69], [2.34, 5.11, 43.23], [-3.44, 11.66, 43.22], [-5.66, 8.46, 43.22], [-4.78, 5.42, 43.12], [-4.7, 10.16, 42.78], [1.66, 2.72, 42.16], [-0.12, 0.14, 42.16], [-5.01, 7.52, 41.6], [-6.78, 4.95, 41.6], [-2.49, 8.57, 41.05], [-7.03, 7.05, 40.66], [-1.25, 10.07, 40.57], [-3.47, 6.88, 40.57], [-4.33, 9.9, 40.49], [-0.01, 2.0, 40.09], [-6.35, 9.43, 39.54], [-4.58, 11.99, 39.54], [-4.14, 7.83, 39.0], [-2.37, 10.4, 39.0], [-6.66, 6.78, 38.45], [2.32, 5.11, 38.05], [-3.47, 11.66, 37.97], [-5.68, 8.47, 37.97], [-4.82, 5.45, 37.88], [-4.7, 10.16, 37.49], [1.64, 2.73, 36.94], [-0.14, 0.16, 36.94], [-5.01, 7.52, 36.39], [-6.78, 4.95, 36.39], [-2.49, 8.57, 35.84], [-7.03, 7.05, 35.45], [-1.25, 10.07, 35.36], [-3.47, 6.88, 35.36], [-4.33, 9.9, 35.28], [-0.01, 2.0, 34.88], [-6.32, 9.42, 34.35], [-4.54, 11.97, 34.41], [-4.12, 7.8, 33.74], [-2.33, 10.44, 33.76], [-6.68, 6.85, 33.18], [2.32, 5.11, 32.85], [-3.49, 11.7, 32.76], [-5.63, 8.48, 32.69], [-4.87, 5.39, 32.66], [-4.6, 10.13, 32.24], [1.76, 3.05, 31.85], [4.01, 6.5, 32.0], [-5.06, 7.64, 30.93], [-6.8, 5.02, 31.2], [-2.47, 8.51, 30.41], [-6.96, 6.65, 29.57], [-1.4, 10.15, 30.13], [-3.47, 6.79, 30.05], [-4.51, 9.98, 29.86], [0.05, 2.02, 30.19], [2.21, 3.44, 28.85], [-4.52, 12.07, 29.4], [-0.47, 4.58, 46.73], [1.86, 7.92, 46.74], [2.24, 5.16, 46.28], [-2.38, 3.67, 45.98], [3.09, 6.87, 45.77], [0.93, 3.76, 45.76], [-0.1, 6.82, 46.16], [-4.34, 5.11, 45.75], [-1.96, 6.11, 44.87], [-0.03, 8.88, 44.87], [0.35, 4.53, 44.11], [2.21, 7.21, 44.11], [-2.18, 3.56, 43.69], [-2.09, 8.3, 43.23], [0.99, 8.47, 43.22], [-1.23, 5.27, 43.22], [-0.35, 2.23, 43.12], [-0.27, 6.97, 42.78], [-2.77, 5.91, 42.16], [-4.55, 3.33, 42.16], [-0.58, 4.33, 41.6], [-2.35, 1.76, 41.6], [1.94, 5.38, 41.05], [-2.6, 3.86, 40.66], [3.18, 6.88, 40.57], [0.97, 3.69, 40.57], [0.1, 6.71, 40.49], [-4.44, 5.19, 40.09], [-1.92, 6.24, 39.54], [-0.15, 8.8, 39.54], [0.29, 4.64, 39.0], [2.06, 7.21, 39.0], [-2.23, 3.59, 38.45], [-2.11, 8.3, 38.05], [0.97, 8.47, 37.97], [-1.25, 5.28, 37.97], [-0.39, 2.26, 37.88], [-0.27, 6.97, 37.49], [-2.79, 5.92, 36.94], [-4.57, 3.35, 36.94], [-0.58, 4.33, 36.39], [-2.35, 1.76, 36.39], [1.94, 5.38, 35.84], [-2.6, 3.86, 35.45], [3.18, 6.88, 35.36], [0.97, 3.69, 35.36], [0.1, 6.71, 35.28], [-4.44, 5.19, 34.88], [-1.92, 6.19, 34.37], [-0.14, 8.84, 34.3], [0.26, 4.62, 33.76], [2.02, 7.21, 33.78], [-2.24, 3.57, 33.12], [-2.17, 8.35, 32.75], [0.95, 8.45, 32.69], [-1.3, 5.29, 32.75], [-0.26, 2.29, 32.67], [-0.33, 6.98, 32.31], [-2.87, 5.99, 31.77], [-0.24, 9.63, 31.61], [-0.6, 4.46, 31.09], [1.88, 8.16, 30.94], [1.75, 5.54, 30.48], [-2.56, 3.96, 30.12], [3.23, 6.88, 30.28], [0.99, 3.72, 30.27], [-0.17, 6.71, 30.11], [-4.52, 5.13, 29.74], [-2.0, 5.95, 29.18], [-2.38, 10.52, 28.53]], "largest_force_eV_per_A": 0.052}, "notes_on_the_results": {"warnings": ["The joined cell has rearranged, moving an atom of F in NaMgF₃ by 2.9 Å, and another search could end elsewhere."]}, "run_times": ["structure search with the learned potential PET-MAD and D3 (200 atoms): 559 s on 16 vCPUs (AMD EPYC).", "r²SCAN+rVV10 potentials and edges of a bulk crystal in our DFT code, 2 runs (4 to 20 atoms): 5 s each on 16 vCPUs (AMD EPYC).", "HSE06 band edges of a bulk crystal in our DFT code, 2 runs (4 to 20 atoms): 8 to 13 s each on 16 vCPUs (AMD EPYC).", "r²SCAN+rVV10 relaxation of a slab in our DFT code, 5 runs (60 to 200 atoms): 68 to 782 s each on 16 vCPUs (AMD EPYC, Intel Xeon).", "r²SCAN+rVV10 single point of a slab in our DFT code, 5 runs (60 to 200 atoms): 44 to 352 s each on 16 vCPUs (AMD EPYC, Intel Xeon)."]}